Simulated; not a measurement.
{"formula": "Ba2V2TeO10", "space_group": "Pbca", "property": "orbital make-up of the electronic states", "method": {"name": "r²SCAN, with Löwdin's projections of the states", "program": "our DFT code", "known_error": "In our tests on 61 crystals, our DFT code and VASP agreed within 0.05 eV on a centre and 1 point on a share nine times in ten, but another choice of orbitals often changes a share by 10 to 60% of itself, and typically moves a centre by 0.1 eV, or by 0.3 for an early metal's d and 0.7 for a metal's p."}, "notes": ["Our DFT code projects the states on free atoms' orbitals, made orthogonal by Löwdin's method, and our own script averages over energy, so counts and shares are approximate.", "A shell's centre is the mean energy of the middle 80% of its filled states, over all its element's atoms, and its marks are the means around their 10% and 90% points. Its count includes its share of the bonds, so a formally empty shell has one too.", "What a shell has below the lowest energy that is counted, as in the 2s bands of N, O and F, is left out, so its count can be short.", "Energies are from the valence-band top, and states are counted down to −12 eV, or −17 for Ba 5p and Te 5s. A shell may have gaps between its marks, so its centre is a mean and needn't be a level. Weight in a distant band can pull a mark far out, and the centre too.", "The shares of the highest filled and the lowest empty state are means over any states that are degenerate with them. Those within 0.3 eV can differ, since a flatter band nearby can outweigh that state.", "The rest of the states lies in shells that aren't named, such as most elements' outer s, or in no orbital, as between the atoms. Most metals' empty p shells aren't projected on, so their neighbours' counts and shares take in part of that weight.", "The empty d shell of Ba is projected on for the shares, and not for the counts.", "The d shell of Ba is wide enough to take in part of the neighbours' states, so its weight in the filled states can be too high.", "These states are calculated without spin–orbit coupling, which would split Ba 5p and Te 5p.", "The remaining notes are on the crystal's structure and ground state.", "In our tests on thirteen oxides of pentavalent V, the gap in r²SCAN was from 13% narrower than the measured one to 30% wider, and more often wider."], "structure": {"cell": {"a": 7.184, "b": 12.254, "c": 9.576}, "sites": [["Ba", "8c", 0.0219, 0.1454, 0.3954], ["V", "8c", 0.2235, 0.101, 0.7601], ["Te", "4a", 0, 0, 0], ["O", "8c", 0.0652, 0.5835, 0.8309], ["O", "8c", 0.0904, 0.1372, 0.9274], ["O", "8c", 0.1214, 0.5591, 0.3423], ["O", "8c", 0.2228, 0.2269, 0.6975], ["O", "8c", 0.2366, 0.5157, 0.6006]], "relaxed_in": "r²SCAN", "starting_structure": "a guess, made by putting other elements into another crystal's structure, and relaxing or resizing it with learned potentials"}, "values": {"filled_shells": {"Ba 5p": {"electrons_per_atom": 5.9, "centre_eV": -9.96, "lower_mark_eV": -10.2, "upper_mark_eV": -8.8}, "V 3d": {"electrons_per_atom": 2.9, "centre_eV": -3.01, "lower_mark_eV": -4.6, "upper_mark_eV": -1.5}, "Te 5s": {"electrons_per_atom": 0.7, "centre_eV": -8.74, "lower_mark_eV": -10.2, "upper_mark_eV": -7.5}, "Te 5p": {"electrons_per_atom": 1.2, "centre_eV": -5.0, "lower_mark_eV": -5.6, "upper_mark_eV": -3.0}, "O 2p": {"electrons_per_atom": 4.9, "centre_eV": -2.0, "lower_mark_eV": -4.6, "upper_mark_eV": -0.4}}, "shares_within_0.3_eV_of_the_valence_band_top_percent": {"O 2p": 96, "Ba 5d": 1, "V 3d": 1, "the rest": 2}, "shares_within_0.3_eV_of_the_conduction_band_bottom_percent": {"V 3d": 69, "O 2p": 23, "Te 5s": 2, "Ba 5d": 2, "Te 5p": 1, "the rest": 3}, "shares_of_the_highest_filled_state_percent": {"O 2p": 96, "V 3d": 1, "Ba 5d": 1, "the rest": 2}, "shares_of_the_lowest_empty_state_percent": {"V 3d": 72, "O 2p": 21, "Ba 5d": 3, "Te 5s": 1, "the rest": 3}}, "ground_state": {"method": "r²SCAN", "program": "our DFT code", "energy_above_hull_meV_per_atom": 0, "magnetic_order": "none"}, "notes_on_the_results": {"notes": ["The highest energy at which Ba 5p holds most of the states is −9.79 eV, and the next band begins 0.80 eV above that."]}, "run_times": {"this_property": ["Our DFT code, r²SCAN single point with density of states, 2 runs (60 atoms, 36 k-points, 240-point k-mesh for the density of states): 3.4 min each on 16 vCPUs (AMD EPYC).", "Of these, the runs added for the analysis of the shells (methods run: r²SCAN) used 54 vCPU-minutes.", "Of these, the runs added for the analysis of the band edges (methods run: r²SCAN) used 55 vCPU-minutes.", "A calculation may also rest on runs that weren't added for it."]}}